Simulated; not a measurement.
{"film": "amorphous InGaZnO₄", "defect": "an oxygen vacancy", "series": "Oxygen vacancies in amorphous InGaZnO₄, from site to site", "method": "Plane-wave PAW DFT in our DFT code, at the one k-point (¼, ¼, ¼) and at the film's own fixed lattice. r²SCAN found the structures, with the middle of a smooth cutoff at 330 eV in the searches and then at 540 eV. HSE06, DD-PBE0 and HISS are single points at those structures, at 510 eV. DD-PBE0 has 1/ε∞ = 0.276 of exact exchange, by the film's calculated ε∞, and HISS is a double range-separated hybrid. An even number of electrons was relaxed without spin, and then tested for a lower magnetic state in r²SCAN, but in the hybrids only at saddles with a narrow gap. \"HSE06, relaxed\" is no single point, but has each structure converged again in HSE06. At each charge DFT relaxed starting structures about the site, and for a full shell that stayed there a learned potential proposed more. The lowest form at the site was taken, which needn't be the lowest in the cell. Where hops were searched, it then settled, step by step, into any lower minimum that it reaches with its electrons kept, either over less than 0.2 eV or, if that minimum is no hop away, by a way no higher than its lowest hop. Values are for the settled form unless they say otherwise. A vacancy lies at that O site of the perfect film which is left over when all O are matched to those by the least movement, so it can move while trapped electrons stay on some of the same metals. An ionised one often settles at another site, and its main level then includes that move. Annealing, which wasn't done, would let an ionised one find lower sites and the glass close up further about it, and so raise its levels. A hop moves an O or H by over 1.5 Å to another site, or changes what an H is bonded to. It keeps any trapped electrons at every minimum and saddle on its way, and in r²SCAN has a barrier back of at least 0.15 eV. Its barrier is r²SCAN's highest saddle over the start, with no zero-point energy or correction for images. Where it has several, those within 0.1 eV of that one were tested too, and some lower ones, as where its prefactor is large. Its rate adds the waiting time over any of them that lengthens the wait by a quarter or more in some method. An untested one may still be the slowest. A rate is along that one way, and counts no time in any minimum but the start. A hop's end may fall further. A single hop may be undone, so these aren't the activation energies of diffusion. Climbing-image nudged elastic bands (NEBs) ran towards the likeliest neighbouring minima. A saddle was sought at each hump, and any that converged was relaxed down both sides, until saddles, or NEBs with no hump, joined the two ends, or a few rounds had run. The lowest hops found are given, with each sort of end in turn. Rates are from harmonic transition-state theory with quantum modes and no thermal expansion, times Skodje and Truhlar's tunnelling factor for a parabolic barrier. A prefactor is one saddle's rate divided by exp(−barrier/kT), so it includes the zero-point energy, which the barrier leaves out. Every method's rate has r²SCAN's prefactor, in which any other mode within 15 cm⁻¹ of zero counts as 15. The modes are the whole cell's, at the lower cutoff. Structures and charges are r²SCAN's. In, Ga and Zn count as bonded to O within 2.65, 2.35 and 2.5 Å, and to H within 2.45, 2.2 and 2.25. A bond to O is broken or made if it passes that by 0.15 Å on both sides. Coordinates are in Å from the O, the vacant site, the H or the middle of two H.", "film's_making": "The film is modelled by 8 cubic, periodic and stoichiometric cells of 168 atoms, with no surface and no hydrogen of their own. A learned potential cooled each from a melt, at 10 K/ps from 1,900 to 700 K, at no pressure. r²SCAN relaxed the cells to zero pressure, though a cube keeps a shear stress of about 1 GPa, and aged them: it put a vacancy (neutral, and +2) or a proton at each O, or a hydride beside each metal atom, relaxed, undid that and relaxed again, and kept any form that was over 0.04 eV lower with no O–O or metal–metal bond. A wider search can still find lower ones. A sputtered or ALD film isn't made so, and its structure may differ.", "known_errors": "At 34 sites r²SCAN's search was repeated with twice the effort and another seed. Of their 50 lowest barriers, 37 stayed within 0.05 eV. The rest moved by a median of 24%, and three several-fold, mostly as the defect began in another form. At the full cutoff and with opposite finite differences, 12 hops' r²SCAN prefactors moved by 0.08 of a decade (root mean square; 20%), but the harmonic approximation itself wasn't tested. Converged again in cells eight times as large, in r²SCAN at the lower cutoff, 61 barriers moved by 0.10 eV (root mean square; 12% of their mean), and most where the defect rearranges the film widely. Nine more had saddles whose filled level lay over r²SCAN's conduction edge or within 0.3 eV of it, and at least four of those ionised. Even with their electrons kept at the defect, the nine fell by 25% on average (17% in HSE06 at those structures), and two by over 75%. At the same structures, 31 r²SCAN barriers differed in VASP by 0.05 eV (root mean square; 6%). Against the RPA at the same structures, 36 barriers of defects with H were on average 12% lower in r²SCAN, and 7 to 8% in HSE06 and DD-PBE0, while HISS's scattered by 12%. For 24 of bare vacancies, the root mean square difference was 5% in HSE06 and DD-PBE0, 10% in r²SCAN and 14% in HISS. ", "lab_check": "We found no measured barrier or rate that is known to be this defect's, so these values are unchecked. Models of films' anneals and transistors' drift that were built on like calculations have missed their tests against measurements.", "cell": {"atoms": "In24 Ga24 Zn24 O96", "side_Å": 12.84, "film's_density_g/cm³": 5.84}, "site": "cell 5, site 159 (Ga2Zn), an O that was chosen at random, apart from its cell's others", "charges": [{"charge": "+2", "start": {"vacant_O_site_in_the_perfect_film,_which_isn't_the_chosen_one": {"its_metals_(and_how_many_O_each_has)": "Ga at 1.93 Å (6 O), Zn at 1.94 Å (5 O), In at 2.07 Å (5 O)", "Bader_charge_e": -1.29, "electron's_potential_energy_over_the_mean_at_O_eV": 0.63}}, "search": "12 relaxations at neighbouring places, 31 NEBs and 38 saddles", "hops": [{"hop": "the vacancy moves", "saddles_on_the_way": 1, "film's_change": {"furthest_move": "O by 2.26 Å", "move_over_0.5_Å": "4 O, 1 Zn and 2 In", "bonds_broken": "1 In–O, 1 Ga–O and 1 Zn–O", "bonds_made": "1 In–O, 1 Ga–O and 2 Zn–O"}, "saddle": {"its_unstable_mode_moves_most": "O", "moving_O's_metals": "Ga at 1.83 Å (5 O), In at 2.03 Å (4 O)", "atoms_within_3.5_Å_of_the_moving_O_xyz": "O 0.00 0.00 0.00; Ga 0.82 0.56 1.54; In -1.46 0.94 -1.05; O 1.61 -1.49 1.37; Zn 0.52 -0.99 -2.39; Ga 0.54 -2.65 0.41; O 0.23 2.37 1.71; O 0.73 -2.58 -1.36; O -1.00 0.10 -2.93; O 0.20 -0.29 3.17; O -1.50 2.87 -0.56; Zn -1.74 -0.56 2.78; O 2.64 0.80 2.00", "imaginary_wavenumber_cm⁻¹": 64}, "end": {"metals_about_the_emptied_site": "In2GaZn"}, "end_over_the_start_eV": {"r²SCAN": 0.47, "HSE06": 0.5, "DD-PBE0": 0.52, "HISS": 0.59, "HSE06, relaxed": 0.5}, "barrier_eV": {"r²SCAN": 0.68, "HSE06": 0.7, "DD-PBE0": 0.71, "HISS": 0.77, "HSE06, relaxed": 0.71}, "barrier's_range_across_methods": {"eV": 0.09, "percent_of_their_mean": 13}, "zero-point_change_eV": -0.03, "rates": {"100 °C": {"prefactor_THz": 9.2, "log10_of_the_rate_per_second": {"r²SCAN": 3.8, "HSE06": 3.5, "DD-PBE0": 3.4, "HISS": 2.6, "HSE06, relaxed": 3.4}, "range_in_decades": 1.2}, "250 °C": {"prefactor_THz": 8.5, "log10_of_the_rate_per_second": {"r²SCAN": 6.4, "HSE06": 6.2, "DD-PBE0": 6.1, "HISS": 5.5, "HSE06, relaxed": 6.1}, "range_in_decades": 0.9}, "400 °C": {"prefactor_THz": 8.2, "log10_of_the_rate_per_second": {"r²SCAN": 7.8, "HSE06": 7.7, "DD-PBE0": 7.6, "HISS": 7.2, "HSE06, relaxed": 7.6}, "range_in_decades": 0.7}}}, {"hop": "the vacancy moves", "saddles_on_the_way": 2, "at_the_highest": "a rearrangement on the way", "film's_change": {"furthest_move": "O by 2.61 Å", "move_over_0.5_Å": "4 O and 1 Ga", "bonds_broken": "2 In–O, 2 Ga–O and 1 Zn–O", "bonds_made": "2 In–O, 3 Ga–O and 2 Zn–O"}, "saddle": {"its_unstable_mode_moves_most": "Ga", "moving_O's_metals": "Ga at 1.85 Å (5 O), Zn at 1.96 Å (5 O), In at 2.17 Å (5 O)", "atoms_within_3.5_Å_of_the_moving_O_xyz": "O 0.00 0.00 0.00; Ga 1.79 -0.43 0.11; Zn -0.80 -1.24 1.30; In -0.34 0.28 -2.12; O 1.31 -1.23 1.92; O 2.03 0.35 -1.71; Ga -0.20 1.80 2.09; O -1.41 0.46 2.45; O -0.13 2.28 -1.87; O -2.17 -0.57 -2.39; O 2.37 -2.27 -0.20; O -2.37 -2.26 0.52", "imaginary_wavenumber_cm⁻¹": 112}, "end": {"metals_about_the_emptied_site": "InGa2"}, "end_over_the_start_eV": {"r²SCAN": 0.34, "HSE06": 0.39, "DD-PBE0": 0.41, "HISS": 0.52, "HSE06, relaxed": 0.39}, "barrier_eV": {"r²SCAN": 0.81, "HSE06": 0.91, "DD-PBE0": 0.93, "HISS": 1.08, "HSE06, relaxed": 0.9}, "barrier's_range_across_methods": {"eV": 0.27, "percent_of_their_mean": 29}, "zero-point_change_eV": -0.06, "rates": {"100 °C": {"prefactor_THz": 78.0, "log10_of_the_rate_per_second": {"r²SCAN": 3.0, "HSE06": 1.6, "DD-PBE0": 1.3, "HISS": -0.7, "HSE06, relaxed": 1.7}, "range_in_decades": 3.7}, "250 °C": {"prefactor_THz": 65.0, "log10_of_the_rate_per_second": {"r²SCAN": 6.1, "HSE06": 5.0, "DD-PBE0": 4.8, "HISS": 3.4, "HSE06, relaxed": 5.1}, "range_in_decades": 2.6}, "400 °C": {"prefactor_THz": 61.0, "log10_of_the_rate_per_second": {"r²SCAN": 7.8, "HSE06": 7.0, "DD-PBE0": 6.8, "HISS": 5.7, "HSE06, relaxed": 7.0}, "range_in_decades": 2.0}}}, {"hop": "the vacancy moves", "saddles_on_the_way": 1, "film's_change": {"furthest_move": "O by 2.18 Å", "move_over_0.5_Å": "2 O and 1 Ga", "bonds_broken": "1 Ga–O", "bonds_made": "1 In–O and 1 Ga–O"}, "saddle": {"its_unstable_mode_moves_most": "O", "moving_O's_metals": "Ga at 1.78 Å (4 O), Zn at 1.83 Å (4 O)", "atoms_within_3.5_Å_of_the_moving_O_xyz": "O 0.00 0.00 0.00; Ga 1.28 1.16 -0.45; Zn -1.69 0.05 0.69; O 2.08 -1.13 -0.71; Ga 2.24 -1.41 1.13; Ga 0.91 -2.34 -1.49; O 0.64 2.88 -0.05; O -0.67 -2.95 -0.68; O 1.32 1.57 -2.32; O -1.96 1.81 1.58; O 3.03 1.17 0.15; O -3.13 -1.07 0.03; O -1.87 -0.70 2.64; In -0.82 1.40 -2.91; Ga -0.57 3.08 1.29", "imaginary_wavenumber_cm⁻¹": 158}, "end": {"metals_about_the_emptied_site": "Ga2Zn2"}, "end_over_the_start_eV": {"r²SCAN": -0.06, "HSE06": -0.09, "DD-PBE0": -0.08, "HISS": -0.09, "HSE06, relaxed": -0.09}, "barrier_eV": {"r²SCAN": 0.84, "HSE06": 0.79, "DD-PBE0": 0.79, "HISS": 0.73, "HSE06, relaxed": 0.79}, "barrier's_range_across_methods": {"eV": 0.11, "percent_of_their_mean": 14}, "zero-point_change_eV": 0.01, "rates": {"100 °C": {"prefactor_THz": 1.6, "log10_of_the_rate_per_second": {"r²SCAN": 0.8, "HSE06": 1.5, "DD-PBE0": 1.6, "HISS": 2.3, "HSE06, relaxed": 1.6}, "range_in_decades": 1.4}, "250 °C": {"prefactor_THz": 1.8, "log10_of_the_rate_per_second": {"r²SCAN": 4.1, "HSE06": 4.6, "DD-PBE0": 4.7, "HISS": 5.2, "HSE06, relaxed": 4.7}, "range_in_decades": 1.0}, "400 °C": {"prefactor_THz": 1.9, "log10_of_the_rate_per_second": {"r²SCAN": 6.0, "HSE06": 6.3, "DD-PBE0": 6.4, "HISS": 6.8, "HSE06, relaxed": 6.4}, "range_in_decades": 0.8}}}]}, {"charge": "0", "start": {"vacant_O_site_in_the_perfect_film": {"its_metals_(and_how_many_O_each_has)": "Ga at 1.85 Å (4 O), Ga at 1.87 Å (4 O), Zn at 1.94 Å (4 O)", "Bader_charge_e": -1.31, "electron's_potential_energy_over_the_mean_at_O_eV": -0.48}, "trapped_electrons": {"of_the_highest_filled_level": "Zn with 3 O has 14% (and gains 0.35 e), Ga with 4 O has 12% (and gains 0.46 e), Ga with 4 O has 11% (and gains 0.43 e)", "closest_of_those_metals": "Zn–Ga at 2.82 Å, against 3.23 in the perfect film"}}, "search": "15 relaxations at neighbouring places, 24 NEBs and 25 saddles", "ionising": "It can give electrons to the conduction band. In r²SCAN the lowest such way found has its top 0.75 eV over the start. That is only an upper bound, and has no rate, since the band lies well over its true edge at this k-point.", "hops": [{"hop": "the vacancy moves", "saddles_on_the_way": 1, "film's_change": {"furthest_move": "O by 2.11 Å", "move_over_0.5_Å": "1 O", "bonds_broken": "2 In–O", "bonds_made": "1 Zn–O"}, "saddle": {"its_unstable_mode_moves_most": "O", "moving_O's_metals": "Ga at 1.95 Å (4 O), Ga at 1.96 Å (4 O), In at 2.14 Å (4 O), In at 2.63 Å (5 O)", "atoms_within_3.5_Å_of_the_moving_O_xyz": "O 0.00 0.00 0.00; Ga -0.06 1.84 -0.64; Ga -0.82 -0.18 1.77; In -0.10 -1.88 -1.01; O 0.84 0.56 2.38; In 2.36 -0.51 1.04; O -0.64 -2.05 1.78; O 0.46 1.62 -2.34; O 1.35 2.63 0.34; Zn -3.23 0.85 0.10; O -0.23 -1.50 -3.06", "imaginary_wavenumber_cm⁻¹": 238}, "end": {"trapped_electrons": {"of_the_highest_filled_level": "In with 4 O has 20% (and gains 0.59 e), In with 3 O has 19% (and gains 0.53 e)", "closest_of_those_metals": "In–In at 2.92 Å, against 3.64 in the perfect film"}, "metals_about_the_emptied_site": "In2Ga"}, "end_over_the_start_eV": {"r²SCAN": -1.5, "HSE06": -1.62, "DD-PBE0": -1.65, "HISS": -1.8, "HSE06, relaxed": -1.61}, "barrier_eV": {"r²SCAN": 0.52, "HSE06": 0.69, "DD-PBE0": 0.79, "HISS": 0.99, "HSE06, relaxed": 0.69}, "barrier's_range_across_methods": {"eV": 0.47, "percent_of_their_mean": 64}, "zero-point_change_eV": -0.02, "rates": {"100 °C": {"prefactor_THz": 15.0, "log10_of_the_rate_per_second": {"HSE06": 3.9, "DD-PBE0": 2.6, "HISS": -0.2, "HSE06, relaxed": 3.9}, "range_in_decades": 4.1}, "250 °C": {"prefactor_THz": 15.0, "log10_of_the_rate_per_second": {"HSE06": 6.6, "DD-PBE0": 5.6, "HISS": 3.6, "HSE06, relaxed": 6.5}, "range_in_decades": 2.9}, "400 °C": {"prefactor_THz": 14.0, "log10_of_the_rate_per_second": {"HSE06": 8.0, "DD-PBE0": 7.3, "HISS": 5.7, "HSE06, relaxed": 8.0}, "range_in_decades": 2.3}}, "notes": ["At the saddle, in r²SCAN, the highest filled level lies over the conduction edge or within 0.3 eV of it, so in a larger cell the band may take its electrons."]}]}], "note_on_the_runs": "A run of rough relaxations has up to four, with the time of all and the steps of the longest.", "run_times": ["rough r²SCAN relaxations of a search, in our DFT code, 7 runs (167 atoms): 128 to 617 s each on 8 vCPUs (AMD EPYC, Intel Xeon).", "rough r²SCAN bands, with their saddles and descents, in our DFT code, 55 runs (167 atoms): 116 to 1,311 s each on 8 vCPUs (AMD EPYC, Intel Xeon).", "r²SCAN saddle search and single point, in our DFT code, 5 runs (167 atoms): 221 to 486 s each on 8 vCPUs (AMD EPYC).", "single points in HSE06, DD-PBE0, HISS, with the search for lower states, in our DFT code, 2 runs (167 atoms): 37 to 42 s each on one H100.", "HSE06 saddle search and single point, in our DFT code, 3 runs (167 atoms): 28 to 32 s each on one H200.", "r²SCAN relaxation and single point, in our DFT code, 4 runs (167 atoms): 205 to 236 s each on 8 vCPUs (AMD EPYC).", "single points in HSE06, DD-PBE0, HISS, with the search for lower states, in our DFT code, 6 runs (167 atoms): 38 to 97 s each on one H200.", "HSE06 relaxation and single point, in our DFT code, 2 runs (167 atoms): 21 to 26 s each on one H100.", "the whole cell's rough r²SCAN force constants, by finite differences, in our DFT code, 6 runs (167 atoms): 160 to 189 s each on one H200.", "HSE06 relaxation and single point, in our DFT code, 2 runs (167 atoms): 20 to 23 s each on one H200.", "HSE06 saddle search and single point, in our DFT code (167 atoms): 32 s on one H100."]}